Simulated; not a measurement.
{"material": "I-42d ZnSiAs₂(101) on P6₃/mmc InGaO₃(11-20)", "family": "junctions of semiconductors and insulators", "design": {"substrate": "InGaO3", "film": "ZnSiAs2", "fit": 1}, "method": "One abrupt interface between two stoichiometric slabs in vacuum, at 0 K, with the film strained to the substrate. Indices are on the axes of each space group's standard setting. Each crystal was relaxed beforehand in r²SCAN+rVV10 in VASP. The learned potential PET-MAD ranked its faces and endings, and with D3 chose the arrangement, and but for magnetic metals and some other magnets set the film's thinning and inner displacements and each slab's far face, which DFT holds as they are. r²SCAN+rVV10 in our DFT code (PAW, 480 eV, dipole correction) relaxed up to 6 Å on each side of the interface, and the same atoms of each slab alone, for up to three pairs of endings. The values are those of the pair with the highest work of separation less the cost of its two cuts, which is the potential's less what the bare slabs gain in DFT. Band edges are those of the unstrained bulk crystals in HSE06, plus any spin–orbit shift from r²SCAN in VASP, lined up by the atoms' potentials in each slab's middle, and followed to the interface along any field there.", "check_against_measurements": {"summary": "The valence offsets were compared with published measurements on 103 pairs, whatever face was measured, and the conduction offsets on 40, many of them derived from measured gaps. They were 0.91 and 0.93 eV off (root mean square). Half of the valence offsets were within 0.38 eV, but 19 missed by over 1 eV, and the worst by 3.9 eV. Sorted afterwards, those with a face that is said to be made neutral by a partly filled plane, or with a warning of a field, did no better than predicting no change, and those with a gap of over 6 eV were about 1.2 eV off. The work and the dipole are unchecked. About a fifth of the library was added after this comparison: most of its magnets, ordered alloys and semimetals, every crystal of over 24 atoms, and those with Pr, Nd or a noble gas.", "properties": {"valence offset": {"bar": "missed, with a mean error in a change of 0.92 eV, against a bar of 0.35 and 1.76 for predicting no change", "least_change_taken_as_resolved": "0.95 eV"}, "conduction offset": {"bar": "missed, with a mean error in a change of 0.70 eV, against a bar of 0.35 and 1.42 for predicting no change", "least_change_taken_as_resolved": "0.95 eV"}}}, "known_limit": "Our DFT code often warns that a k-mesh, which is shifted off Γ, lacks the crystal's symmetry. For 107 bulk crystals with that warning, the HSE06 gaps were within 0.1 eV of VASP's. Its effect on the slabs is untested.", "warnings": ["Nothing tests how far the two crystals would react in time, or whether this interface could be grown. Other faces, endings or oxygen contents can give very different values."], "caution": "Some of these results are doubtful; see the notes after them.", "substrate": {"formula": "InGaO3", "space_group": "P6_3/mmc", "lattice_lengths_A": [3.322, 3.322, 12.027], "face": "(11-20)", "cells_in_the_ending": 1, "outer_planes_before_relaxing": "In₂Ga₂O₆, In₂Ga₂O₆ at 1.7 Å", "on_the_relaxed_bare_face": "each element's outermost atom lies at a depth of 0.0 Å for O, 0.2 Å for In and 0.3 Å for Ga", "hse06_gap_eV": 3.3, "r2scan_rvv10_gap_without_spin_orbit_coupling_eV": 2.19, "spin_orbit_coupling_included": true, "bare_ionisation_energy_eV": 7.21, "bare_electron_affinity_eV": 3.92}, "film": {"formula": "ZnSiAs2", "space_group": "I-42d", "lattice_lengths_A": [5.592, 5.592, 10.902], "face": "(101)", "cells_in_the_ending": 2, "outer_planes_before_relaxing": "Zn, As at 0.6 Å, Zn at 1.2 Å, As₂ at 1.9 Å", "on_the_relaxed_bare_face": "each element's outermost atom lies at a depth of 0.0 Å for As, 0.5 Å for Zn and 2.0 Å for Si", "note": "The lattice lengths are the unstrained crystal's, and the bare levels the strained film's.", "hse06_gap_eV": 1.69, "r2scan_rvv10_gap_without_spin_orbit_coupling_eV": 1.37, "spin_orbit_coupling_included": true, "bare_ionisation_energy_eV": 5.22, "bare_electron_affinity_eV": 3.52}, "fit": "2 cells of ZnSiAs₂(101) on 1 of InGaO₃(11-20), with [010] along [1-100], in 69.2 Å² and 190 atoms; the film is strained by +2.9% and −1.8% in the plane and −0.6% along its normal", "values": {"valence_offset_eV": 2.52, "conduction_offset_eV": 0.92, "work_of_separation_J_per_m2": 0.9, "shortest_distance_across_A": 1.88, "interface_dipole_eV": 0.52, "alignment": "staggered (type II), with the lower conduction edge in InGaO₃ and the higher valence edge in ZnSiAs₂"}, "standard_errors": {}, "definitions": {"valence_offset_eV": "The film's valence edge less the substrate's.", "conduction_offset_eV": "The film's conduction edge less the substrate's.", "work_of_separation_J_per_m2": "The energy to part the interface into two relaxed slabs, with the film still strained.", "shortest_distance_across_A": "The shortest distance between an atom of the substrate and one of the film.", "interface_dipole_eV": "How far joining raises the film's levels against the substrate's, from where a common vacuum level puts them."}, "search": ["the learned potential PET-MAD, with D3's dispersion, relaxed 32 placings, and has a work of separation of 0.92 J/m² for this one", "InGaO₃ ends, before relaxing and in one cell of its face, in In₂Ga₂O₆, In₂Ga₂O₆ at 1.7 Å", "ZnSiAs₂(101) is made neutral by a partly filled outer plane, and ends, before relaxing and in 2 cells of its face, in Zn, As at 0.6 Å, Zn at 1.2 Å, As₂ at 1.9 Å"], "other_endings": [], "bonding": "shortest distance across 1.88 Å (Zn–O, the film's atom first); contacts within 1.17 times their covalent radii and 0.7 Å of both atoms' shortest: Zn–O 4.3 per nm² at 1.88–2.05 Å, As–In 2.9 per nm² at 2.62–2.84 Å", "structure": {"cell_A": [[5.753, 0.0, 0.0], [0.0, 12.027, 0.0], [0.0, 0.0, 57.6]], "symbols": "In In Ga Ga O O O O O O In In Ga Ga O O O O O O In In Ga Ga O O O O O O In In Ga Ga O O O O O O In In Ga Ga O O O O O O In In Ga Ga O O O O O O In In Ga Ga O O O O O O In In Ga Ga O O O O O O In In Ga Ga O O O O O O In In Ga Ga O O O O O O In In Ga Ga O O O O O O Zn As Zn As As Si Si As As Si Si As As Zn Zn As As Zn Zn As As Si Si As As Si Si As As Zn Zn As As Zn Zn As As Si Si As As Si Si As As Zn Zn As As Zn Zn As As Si Si As As Si Si As As Zn Zn As As Zn Zn As As Si Si As As Si Si As As Zn As Zn", "substrate_atoms": 110, "positions_from_the_learned_potential_A": [[5.73, 11.67, 7.39], [0.03, 5.65, 7.39], [4.19, 2.96, 7.46], [1.57, 8.97, 7.46], [0.24, 3.33, 7.29], [5.51, 9.35, 7.29], [4.14, 1.07, 7.23], [1.91, 10.85, 7.19], [1.61, 7.08, 7.23], [3.85, 4.84, 7.18], [2.87, 0.06, 8.81], [2.88, 6.08, 8.81], [1.09, 2.98, 8.92], [4.67, 9.0, 8.92], [2.98, 2.9, 8.93], [2.77, 8.91, 8.93], [0.97, 1.01, 8.83], [4.65, 10.97, 9.09], [4.79, 7.02, 8.83], [1.11, 4.96, 9.09], [5.74, 0.05, 10.6], [0.01, 6.07, 10.6], [3.88, 3.02, 10.61], [1.87, 9.03, 10.61], [0.05, 2.94, 10.55], [5.7, 8.95, 10.55], [3.82, 1.06, 10.6], [1.88, 10.99, 10.55], [1.93, 7.07, 10.6], [3.88, 4.97, 10.55], [2.88, 0.0, 12.23], [2.88, 6.01, 12.23], [0.96, 3.01, 12.23], [4.79, 9.02, 12.23], [2.88, 3.01, 12.23], [2.88, 9.02, 12.23], [0.96, 1.05, 12.23], [4.79, 10.98, 12.23], [4.79, 7.07, 12.23], [0.96, 4.96, 12.23], [5.75, 0.0, 13.9], [5.75, 6.01, 13.9], [3.84, 3.01, 13.9], [1.92, 9.02, 13.9], [5.75, 3.01, 13.9], [5.75, 9.02, 13.9], [3.84, 1.05, 13.9], [1.92, 10.98, 13.9], [1.92, 7.07, 13.9], [3.84, 4.96, 13.9], [2.88, 0.0, 15.56], [2.88, 6.01, 15.56], [0.96, 3.01, 15.56], [4.79, 9.02, 15.56], [2.88, 3.01, 15.56], [2.88, 9.02, 15.56], [0.96, 1.05, 15.56], [4.79, 10.98, 15.56], [4.79, 7.07, 15.56], [0.96, 4.96, 15.56], [5.75, 0.0, 17.22], [5.75, 6.01, 17.22], [3.84, 3.01, 17.22], [1.92, 9.02, 17.22], [5.75, 3.01, 17.22], [5.75, 9.02, 17.22], [3.84, 1.05, 17.22], [1.92, 10.98, 17.22], [1.92, 7.07, 17.22], [3.84, 4.96, 17.22], [2.88, 0.0, 18.88], [2.88, 6.01, 18.88], [0.96, 3.01, 18.88], [4.79, 9.02, 18.88], [2.88, 3.01, 18.88], [2.88, 9.02, 18.88], [0.96, 1.05, 18.88], [4.79, 10.98, 18.88], [4.79, 7.07, 18.88], [0.96, 4.96, 18.88], [5.74, 12.02, 20.56], [0.03, 6.06, 20.52], [3.88, 3.02, 20.48], [1.91, 9.06, 20.5], [0.06, 2.93, 20.6], [5.75, 9.03, 20.53], [3.88, 1.08, 20.46], [1.91, 11.04, 20.61], [1.92, 7.07, 20.49], [3.89, 4.96, 20.58], [2.86, 0.3, 22.19], [2.93, 6.12, 22.18], [1.0, 3.02, 22.24], [4.8, 9.06, 22.19], [2.88, 2.78, 22.11], [2.91, 8.87, 22.09], [0.87, 0.89, 22.53], [4.54, 11.05, 22.12], [4.89, 7.04, 22.3], [1.1, 4.99, 22.1], [5.45, 11.68, 23.95], [0.04, 5.69, 23.81], [4.04, 2.95, 23.67], [1.97, 8.86, 23.73], [0.08, 3.36, 23.81], [0.29, 9.58, 23.52], [3.87, 1.12, 23.98], [2.94, 10.06, 24.64], [2.0, 6.99, 23.96], [3.65, 4.78, 23.86], [0.73, 3.25, 49.88], [2.47, 1.85, 50.42], [1.06, 0.28, 49.18], [4.79, 4.54, 48.93], [2.23, 10.19, 49.02], [3.49, 2.59, 48.42], [0.95, 8.62, 47.89], [2.03, 6.62, 47.97], [4.88, 0.75, 47.76], [0.6, 4.91, 47.14], [3.54, 10.93, 47.19], [2.08, 3.13, 46.57], [4.89, 9.08, 46.55], [0.65, 1.26, 45.91], [3.45, 7.18, 45.96], [5.03, 5.44, 45.27], [2.18, 11.46, 45.31], [3.51, 3.63, 44.68], [0.64, 9.64, 44.68], [4.96, 1.79, 44.0], [2.09, 7.8, 44.0], [3.52, 12.02, 43.44], [0.64, 6.01, 43.44], [2.01, 4.19, 42.83], [4.88, 10.2, 42.83], [0.65, 2.37, 42.21], [3.52, 8.38, 42.21], [2.08, 0.57, 41.65], [4.96, 6.58, 41.65], [0.63, 10.75, 40.97], [3.51, 4.74, 40.97], [5.05, 2.93, 40.35], [2.17, 8.95, 40.35], [3.51, 1.12, 39.74], [0.64, 7.14, 39.74], [4.96, 11.31, 39.05], [2.09, 5.29, 39.05], [3.52, 9.52, 38.5], [0.64, 3.5, 38.5], [2.01, 1.68, 37.88], [4.88, 7.69, 37.88], [0.65, 11.89, 37.26], [3.52, 5.87, 37.26], [2.08, 10.09, 36.7], [4.96, 4.08, 36.7], [0.63, 8.25, 36.02], [3.51, 2.23, 36.02], [5.05, 0.43, 35.4], [2.17, 6.44, 35.4], [3.51, 10.65, 34.79], [0.64, 4.63, 34.79], [4.96, 8.8, 34.1], [2.09, 2.79, 34.1], [3.52, 7.01, 33.55], [0.64, 1.0, 33.55], [2.01, 11.2, 32.93], [4.88, 5.19, 32.93], [0.65, 9.38, 32.31], [3.52, 3.37, 32.31], [2.08, 7.59, 31.75], [4.96, 1.57, 31.75], [0.68, 5.7, 31.13], [3.54, 11.74, 31.1], [5.08, 9.96, 30.41], [2.17, 3.88, 30.48], [3.52, 8.14, 29.85], [0.58, 2.15, 29.75], [4.92, 6.24, 29.34], [2.09, 0.27, 29.16], [3.5, 4.48, 28.63], [0.75, 10.44, 28.54], [2.03, 8.58, 27.98], [4.96, 2.82, 27.72], [0.59, 6.69, 27.53], [3.86, 0.83, 27.76], [1.82, 4.77, 27.02], [5.08, 11.15, 26.74], [3.58, 9.29, 26.22], [5.02, 7.29, 25.76], [3.05, 5.95, 25.36]], "relaxed_positions_A": [[5.73, 11.67, 7.39], [0.03, 5.65, 7.39], [4.19, 2.96, 7.46], [1.57, 8.97, 7.46], [0.24, 3.33, 7.29], [5.51, 9.35, 7.29], [4.14, 1.07, 7.23], [1.91, 10.85, 7.19], [1.61, 7.08, 7.23], [3.85, 4.84, 7.18], [2.87, 0.06, 8.81], [2.88, 6.08, 8.81], [1.09, 2.98, 8.92], [4.67, 9.0, 8.92], [2.98, 2.9, 8.93], [2.77, 8.91, 8.93], [0.97, 1.01, 8.83], [4.65, 10.97, 9.09], [4.79, 7.02, 8.83], [1.11, 4.96, 9.09], [5.74, 0.05, 10.6], [0.01, 6.07, 10.6], [3.88, 3.02, 10.61], [1.87, 9.03, 10.61], [0.05, 2.94, 10.55], [5.7, 8.95, 10.55], [3.82, 1.06, 10.6], [1.88, 10.99, 10.55], [1.93, 7.07, 10.6], [3.88, 4.97, 10.55], [2.88, 0.0, 12.23], [2.88, 6.01, 12.23], [0.96, 3.01, 12.23], [4.79, 9.02, 12.23], [2.88, 3.01, 12.23], [2.88, 9.02, 12.23], [0.96, 1.05, 12.23], [4.79, 10.98, 12.23], [4.79, 7.07, 12.23], [0.96, 4.96, 12.23], [5.75, 0.0, 13.9], [5.75, 6.01, 13.9], [3.84, 3.01, 13.9], [1.92, 9.02, 13.9], [5.75, 3.01, 13.9], [5.75, 9.02, 13.9], [3.84, 1.05, 13.9], [1.92, 10.98, 13.9], [1.92, 7.07, 13.9], [3.84, 4.96, 13.9], [2.88, 0.0, 15.56], [2.88, 6.01, 15.56], [0.96, 3.01, 15.56], [4.79, 9.02, 15.56], [2.88, 3.01, 15.56], [2.88, 9.02, 15.56], [0.96, 1.05, 15.56], [4.79, 10.98, 15.56], [4.79, 7.07, 15.56], [0.96, 4.96, 15.56], [5.75, 0.0, 17.22], [5.75, 6.01, 17.22], [3.84, 3.01, 17.22], [1.92, 9.02, 17.22], [5.75, 3.01, 17.22], [5.75, 9.02, 17.22], [3.84, 1.05, 17.22], [1.92, 10.98, 17.22], [1.92, 7.07, 17.22], [3.84, 4.96, 17.22], [2.88, 0.0, 18.88], [2.88, 6.01, 18.88], [0.96, 3.01, 18.88], [4.79, 9.02, 18.88], [2.88, 3.01, 18.88], [2.88, 9.02, 18.88], [0.96, 1.05, 18.88], [4.79, 10.98, 18.88], [4.79, 7.07, 18.88], [0.96, 4.96, 18.88], [5.74, 12.02, 20.57], [0.03, 6.06, 20.53], [3.88, 3.02, 20.49], [1.92, 9.06, 20.51], [0.06, 2.92, 20.59], [5.76, 9.04, 20.52], [3.88, 1.08, 20.46], [1.9, 11.04, 20.6], [1.93, 7.07, 20.49], [3.89, 4.96, 20.57], [2.85, 0.28, 22.21], [2.94, 6.12, 22.19], [1.01, 3.02, 22.24], [4.82, 9.06, 22.19], [2.88, 2.79, 22.11], [2.93, 8.86, 22.07], [0.86, 0.88, 22.51], [4.53, 11.04, 22.11], [4.91, 7.05, 22.29], [1.11, 4.99, 22.09], [5.43, 11.66, 23.97], [0.06, 5.68, 23.83], [4.03, 2.96, 23.68], [1.99, 8.87, 23.72], [0.08, 3.34, 23.8], [0.32, 9.59, 23.5], [3.87, 1.13, 23.96], [2.99, 10.1, 24.58], [2.02, 7.01, 23.94], [3.66, 4.78, 23.86], [0.71, 3.28, 49.87], [2.45, 1.88, 50.41], [1.04, 0.31, 49.17], [4.77, 4.57, 48.92], [2.21, 10.22, 49.01], [3.47, 2.61, 48.42], [0.93, 8.65, 47.88], [2.01, 6.65, 47.96], [4.86, 0.77, 47.76], [0.58, 4.94, 47.14], [3.52, 10.96, 47.18], [2.06, 3.15, 46.57], [4.87, 9.1, 46.54], [0.63, 1.29, 45.9], [3.42, 7.2, 45.95], [5.01, 5.47, 45.27], [2.16, 11.49, 45.3], [3.49, 3.66, 44.68], [0.62, 9.67, 44.68], [4.94, 1.81, 43.99], [2.07, 7.83, 43.99], [3.5, 12.05, 43.44], [0.62, 6.04, 43.44], [1.99, 4.21, 42.82], [4.86, 10.23, 42.82], [0.63, 2.39, 42.2], [3.5, 8.41, 42.2], [2.06, 0.6, 41.64], [4.94, 6.61, 41.64], [0.61, 10.78, 40.96], [3.49, 4.76, 40.96], [5.03, 2.96, 40.34], [2.15, 8.97, 40.34], [3.49, 1.15, 39.73], [0.62, 7.16, 39.73], [4.94, 11.34, 39.04], [2.07, 5.32, 39.04], [3.5, 9.54, 38.49], [0.62, 3.53, 38.49], [1.99, 1.71, 37.87], [4.86, 7.72, 37.87], [0.63, 11.91, 37.25], [3.5, 5.9, 37.25], [2.06, 10.12, 36.69], [4.94, 4.11, 36.69], [0.61, 8.27, 36.02], [3.49, 2.26, 36.02], [5.03, 0.45, 35.4], [2.15, 6.47, 35.4], [3.49, 10.67, 34.78], [0.62, 4.66, 34.78], [4.94, 8.83, 34.1], [2.07, 2.82, 34.1], [3.5, 7.04, 33.54], [0.62, 1.03, 33.54], [1.99, 11.23, 32.92], [4.86, 5.22, 32.92], [0.63, 9.41, 32.3], [3.5, 3.4, 32.3], [2.06, 7.61, 31.75], [4.94, 1.6, 31.75], [0.66, 5.72, 31.11], [3.53, 11.76, 31.09], [5.06, 9.97, 30.4], [2.15, 3.9, 30.46], [3.5, 8.16, 29.85], [0.56, 2.17, 29.75], [4.89, 6.26, 29.32], [2.05, 0.28, 29.15], [3.47, 4.49, 28.6], [0.74, 10.43, 28.54], [2.02, 8.57, 27.95], [4.92, 2.81, 27.71], [0.56, 6.71, 27.52], [3.83, 0.82, 27.79], [1.78, 4.78, 26.99], [5.09, 11.16, 26.75], [3.58, 9.31, 26.19], [5.03, 7.31, 25.72], [3.05, 5.97, 25.38]], "largest_force_eV_per_A": 0.043}, "notes_on_the_results": {"warnings": ["ZnSiAs₂'s bare levels, and so the dipole, are those of its partly filled plane, and may be far from a real surface's. So may the line-up, where the crystals hardly bond.", "The joined cell has rearranged, moving an atom of O in InGaO₃ by 1.6 Å, and another search could end elsewhere.", "The crystals have begun to react or mix, and the values include that. These atoms have lost at least half of their shortest bonds to their own crystal, and are bonded to the other: 1 O of InGaO₃ (from In to Zn)."]}, "run_times": ["structure search with the learned potential PET-MAD and D3 (190 atoms): 655 s on 16 vCPUs (AMD EPYC).", "r²SCAN+rVV10 potentials and edges of a bulk crystal in our DFT code, 2 runs (8 to 10 atoms): 6 to 8 s each on 16 vCPUs (AMD EPYC).", "HSE06 band edges of a bulk crystal in our DFT code, 2 runs (8 to 10 atoms): 8 to 18 s each on 16 vCPUs (AMD EPYC, Intel Xeon).", "r²SCAN+rVV10 relaxation of a slab in our DFT code, 3 runs (80 to 190 atoms): 111 to 1,254 s each on 16 vCPUs (AMD EPYC, Intel Xeon).", "r²SCAN+rVV10 single point of a slab in our DFT code, 3 runs (80 to 190 atoms): 44 to 870 s each on 16 vCPUs (AMD EPYC, Intel Xeon)."]}